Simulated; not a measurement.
{"material": "P6₃/mmc WS₂(0001) on P2₁/c ZrO₂(110)", "family": "junctions of semiconductors and insulators", "design": {"substrate": "ZrO2", "film": "WS2", "fit": 1}, "method": "One abrupt interface between two stoichiometric slabs in vacuum, at 0 K, with the film strained to the substrate. Indices are on the axes of each space group's standard setting. Each crystal was relaxed beforehand in r²SCAN+rVV10 in VASP. The learned potential PET-MAD ranked its faces and endings, and with D3 chose the arrangement, and but for magnetic metals and some other magnets set the film's thinning and inner displacements and each slab's far face, which DFT holds as they are. r²SCAN+rVV10 in our DFT code (PAW, 480 eV, dipole correction) relaxed up to 6 Å on each side of the interface, and the same atoms of each slab alone, for up to three pairs of endings. The values are those of the pair with the highest work of separation less the cost of its two cuts, which is the potential's less what the bare slabs gain in DFT. Band edges are those of the unstrained bulk crystals in HSE06, plus any spin–orbit shift from r²SCAN in VASP, lined up by the atoms' potentials in each slab's middle, and followed to the interface along any field there.", "check_against_measurements": {"summary": "The valence offsets were compared with published measurements on 103 pairs, whatever face was measured, and the conduction offsets on 40, many of them derived from measured gaps. They were 0.91 and 0.93 eV off (root mean square). Half of the valence offsets were within 0.38 eV, but 19 missed by over 1 eV, and the worst by 3.9 eV. Sorted afterwards, those with a face that is said to be made neutral by a partly filled plane, or with a warning of a field, did no better than predicting no change, and those with a gap of over 6 eV were about 1.2 eV off. The work and the dipole are unchecked. About a fifth of the library was added after this comparison: most of its magnets, ordered alloys and semimetals, every crystal of over 24 atoms, and those with Pr, Nd or a noble gas.", "properties": {"valence offset": {"bar": "missed, with a mean error in a change of 0.92 eV, against a bar of 0.35 and 1.76 for predicting no change", "least_change_taken_as_resolved": "0.95 eV"}, "conduction offset": {"bar": "missed, with a mean error in a change of 0.70 eV, against a bar of 0.35 and 1.42 for predicting no change", "least_change_taken_as_resolved": "0.95 eV"}}}, "warnings": ["Nothing tests how far the two crystals would react in time, or whether this interface could be grown. Other faces, endings or oxygen contents can give very different values."], "substrate": {"formula": "ZrO2", "space_group": "P2_1/c", "lattice_lengths_A": [5.141, 5.22, 5.318], "face": "(110)", "cells_in_the_ending": 1, "outer_planes_before_relaxing": "ZrO₃, Zr at 0.5 Å, O at 0.8 Å, O at 1.5 Å", "on_the_relaxed_bare_face": "each element's outermost atom lies at a depth of 0.0 Å for O and 0.4 Å for Zr", "hse06_gap_eV": 5.2, "r2scan_rvv10_gap_without_spin_orbit_coupling_eV": 4.13, "spin_orbit_coupling_included": true, "bare_ionisation_energy_eV": 6.92, "bare_electron_affinity_eV": 1.72}, "film": {"formula": "WS2", "space_group": "P6_3/mmc", "lattice_lengths_A": [3.167, 3.167, 12.419], "face": "(0001)", "cells_in_the_ending": 1, "outer_planes_before_relaxing": "S, W at 1.6 Å", "on_the_relaxed_bare_face": "each element's outermost atom lies at a depth of 0.0 Å for S and 1.6 Å for W", "note": "The lattice lengths are the unstrained crystal's, and the bare levels the strained film's.", "hse06_gap_eV": 1.5, "r2scan_rvv10_gap_without_spin_orbit_coupling_eV": 1.11, "spin_orbit_coupling_included": true, "bare_ionisation_energy_eV": 5.41, "bare_electron_affinity_eV": 3.9}, "fit": "9 cells of WS₂(0001) on 2 of ZrO₂(110), with [1-100] along [001], in 77.4 Å² and 228 atoms; the film is strained by +4.0% and −4.8% in the plane and +1.1% along its normal", "values": {"valence_offset_eV": 1.31, "conduction_offset_eV": -2.39, "work_of_separation_J_per_m2": 0.49, "shortest_distance_across_A": 2.83, "interface_dipole_eV": -0.2, "alignment": "straddling (type I), with the lower conduction edge in WS₂ and the higher valence edge in WS₂"}, "standard_errors": {}, "definitions": {"valence_offset_eV": "The film's valence edge less the substrate's.", "conduction_offset_eV": "The film's conduction edge less the substrate's.", "work_of_separation_J_per_m2": "The energy to part the interface into two relaxed slabs, with the film still strained.", "shortest_distance_across_A": "The shortest distance between an atom of the substrate and one of the film.", "interface_dipole_eV": "How far joining raises the film's levels against the substrate's, from where a common vacuum level puts them."}, "search": ["the learned potential PET-MAD, with D3's dispersion, relaxed 32 placings, and has a work of separation of 0.61 J/m² for this one", "ZrO₂ ends, before relaxing and in one cell of its face, in ZrO₃, Zr at 0.5 Å, O at 0.8 Å, O at 1.5 Å", "WS₂ ends, before relaxing and in one cell of its face, in S, W at 1.6 Å"], "other_endings": [], "bonding": "shortest distance across 2.83 Å (S–O, the film's atom first); contacts within 1.17 times their covalent radii and 0.7 Å of both atoms' shortest: S–Zr 5.2 per nm² at 3.01–3.27 Å", "structure": {"cell_A": [[5.318, 0.0, 0.0], [-1.661, 14.559, 0.0], [0.0, 0.0, 56.0]], "symbols": "O O O Zr Zr O O Zr Zr O O O O O O Zr Zr O O Zr Zr O O O O O O Zr Zr O O Zr Zr O O O O O O Zr Zr O O Zr Zr O O O O O O Zr Zr O O Zr Zr O O O O O O Zr Zr O O Zr Zr O O O O O O Zr Zr O O Zr Zr O O O O O O Zr Zr O O Zr Zr O O O O O O Zr Zr O O Zr Zr O O O O O O Zr Zr O O Zr Zr O O O S W S S W S S W S S W S S W S S W S S W S S W S S W S S W S S W S S W S S W S S W S S W S S W S S W S S W S S W S S W S S W S S W S S W S S W S S W S S W S S W S S W S S W S S W S S W S S W S S W S S W S S W S S W S", "substrate_atoms": 120, "positions_from_the_learned_potential_A": [[2.78, 4.17, 7.47], [0.26, 4.27, 7.53], [3.08, 7.17, 7.6], [1.43, 2.59, 7.84], [1.54, 5.93, 7.97], [1.3, 0.49, 7.81], [-0.24, 2.27, 8.97], [4.1, 4.09, 9.1], [4.94, 0.22, 9.25], [2.44, 2.71, 9.49], [0.06, 5.82, 9.56], [2.69, 5.72, 9.68], [3.74, 0.65, 11.02], [1.09, 0.74, 11.11], [4.1, 3.64, 11.2], [1.44, 6.25, 11.34], [2.37, 2.4, 11.54], [1.44, 4.22, 11.78], [-0.31, 5.97, 12.51], [4.96, 0.51, 12.82], [-0.3, 3.96, 13.01], [2.35, 6.59, 13.12], [0.93, 2.19, 13.22], [3.59, 2.24, 13.28], [3.73, 4.42, 14.67], [1.07, 4.47, 14.72], [4.96, 0.07, 14.83], [2.3, 2.69, 14.94], [2.35, 6.15, 15.13], [2.3, 0.69, 15.44], [0.53, 2.43, 16.15], [-0.36, 4.26, 16.46], [0.53, 0.43, 16.65], [3.18, 3.06, 16.75], [0.93, 5.93, 16.86], [3.59, 5.98, 16.92], [4.56, 0.88, 18.31], [1.9, 0.94, 18.36], [-0.36, 3.81, 18.47], [2.3, 6.44, 18.58], [3.19, 2.61, 18.77], [2.3, 4.44, 19.08], [0.55, 6.18, 19.8], [0.45, 0.72, 20.06], [0.56, 4.15, 20.26], [3.21, 6.77, 20.4], [1.74, 2.38, 20.47], [4.41, 2.47, 20.55], [4.64, 4.67, 21.9], [1.96, 4.58, 22.0], [0.35, 0.46, 22.11], [3.22, 2.89, 22.33], [3.25, 6.31, 22.48], [3.02, 0.85, 22.63], [1.56, 2.64, 23.75], [0.51, 4.45, 23.63], [1.34, 0.55, 23.78], [4.26, 3.21, 23.96], [1.8, 6.1, 24.03], [4.59, 6.2, 24.09], [1.95, 11.45, 7.47], [-0.57, 11.55, 7.53], [2.25, 14.45, 7.6], [0.6, 9.86, 7.84], [0.71, 13.21, 7.97], [0.47, 7.77, 7.81], [-1.07, 9.55, 8.97], [3.27, 11.36, 9.1], [4.11, 7.5, 9.25], [1.6, 9.99, 9.49], [-0.77, 13.1, 9.56], [1.86, 13.0, 9.68], [2.91, 7.93, 11.02], [0.26, 8.02, 11.11], [3.27, 10.92, 11.2], [0.61, 13.53, 11.34], [1.54, 9.68, 11.54], [0.61, 11.5, 11.78], [-1.14, 13.25, 12.51], [4.13, 7.79, 12.82], [-1.14, 11.24, 13.01], [1.52, 13.87, 13.12], [0.1, 9.46, 13.22], [2.76, 9.52, 13.28], [2.9, 11.7, 14.67], [0.24, 11.75, 14.72], [4.13, 7.35, 14.83], [1.47, 9.97, 14.94], [1.52, 13.43, 15.13], [1.47, 7.97, 15.44], [-0.31, 9.71, 16.15], [-1.19, 11.53, 16.46], [-0.3, 7.71, 16.65], [2.35, 10.33, 16.75], [0.1, 13.21, 16.86], [2.76, 13.26, 16.92], [3.73, 8.16, 18.31], [1.07, 8.22, 18.36], [-1.19, 11.09, 18.47], [1.47, 13.72, 18.58], [2.35, 9.89, 18.77], [1.47, 11.72, 19.08], [-0.27, 13.47, 19.82], [-0.37, 8.0, 20.07], [-0.29, 11.43, 20.26], [2.38, 14.04, 20.38], [0.91, 9.66, 20.48], [3.57, 9.75, 20.56], [3.76, 11.95, 21.9], [1.07, 11.87, 22.01], [-0.4, 7.67, 22.1], [2.33, 10.18, 22.32], [2.33, 13.61, 22.47], [2.28, 8.14, 22.68], [0.6, 9.89, 23.69], [-0.44, 11.75, 23.64], [0.6, 7.79, 23.79], [3.28, 10.58, 24.0], [0.82, 13.4, 24.0], [3.62, 13.52, 24.08], [0.63, 12.29, 48.53], [1.39, 10.66, 46.96], [0.63, 12.29, 45.39], [1.34, 10.64, 42.33], [0.58, 12.28, 40.76], [1.34, 10.64, 39.19], [0.58, 12.27, 36.05], [1.34, 10.64, 34.48], [0.58, 12.28, 32.91], [1.29, 10.64, 29.86], [0.54, 12.28, 28.31], [1.29, 10.66, 26.73], [2.51, 0.96, 48.53], [1.61, 13.89, 46.96], [2.52, 0.97, 45.39], [1.57, 13.88, 42.33], [2.47, 0.95, 40.76], [1.56, 13.88, 39.19], [2.46, 0.95, 36.05], [1.56, 13.88, 34.48], [2.47, 0.95, 32.91], [1.52, 13.89, 29.86], [2.41, 0.96, 28.29], [1.53, 13.87, 26.74], [3.4, 13.9, 48.53], [-1.16, 12.27, 46.96], [3.4, 13.91, 45.39], [-1.2, 12.26, 42.33], [3.35, 13.89, 40.76], [-1.21, 12.26, 39.19], [3.35, 13.89, 36.05], [-1.21, 12.26, 34.48], [3.35, 13.89, 32.91], [-1.26, 12.26, 29.86], [3.31, 13.89, 28.29], [-1.24, 12.24, 26.75], [2.73, 4.2, 48.53], [3.5, 2.57, 46.96], [2.74, 4.2, 45.39], [3.45, 2.55, 42.33], [2.69, 4.19, 40.76], [3.45, 2.55, 39.19], [2.69, 4.19, 36.05], [3.45, 2.56, 34.48], [2.69, 4.19, 32.91], [3.39, 2.57, 29.83], [2.61, 4.18, 28.26], [3.37, 2.55, 26.7], [-0.04, 2.58, 48.53], [0.73, 0.95, 46.96], [-0.03, 2.58, 45.39], [0.68, 0.94, 42.33], [-0.08, 2.57, 40.76], [0.68, 0.94, 39.19], [-0.08, 2.57, 36.05], [0.68, 0.94, 34.48], [-0.08, 2.57, 32.91], [0.61, 0.95, 29.84], [-0.16, 2.57, 28.25], [0.63, 0.92, 26.7], [2.96, 7.43, 48.53], [3.72, 5.8, 46.96], [2.96, 7.44, 45.39], [3.67, 5.79, 42.33], [2.91, 7.42, 40.76], [3.67, 5.79, 39.19], [2.91, 7.42, 36.05], [3.67, 5.79, 34.48], [2.91, 7.42, 32.91], [3.59, 5.78, 29.83], [2.84, 7.42, 28.27], [3.57, 5.78, 26.71], [0.19, 5.81, 48.53], [0.95, 4.19, 46.96], [0.19, 5.82, 45.39], [0.9, 4.17, 42.33], [0.14, 5.8, 40.76], [0.9, 4.17, 39.19], [0.14, 5.8, 36.05], [0.9, 4.17, 34.48], [0.14, 5.8, 32.91], [0.82, 4.17, 29.82], [0.05, 5.8, 28.26], [0.82, 4.18, 26.69], [3.18, 10.67, 48.53], [3.94, 9.04, 46.96], [3.18, 10.67, 45.39], [3.89, 9.02, 42.33], [3.13, 10.66, 40.76], [3.89, 9.02, 39.19], [3.13, 10.66, 36.05], [3.89, 9.03, 34.48], [3.13, 10.66, 32.91], [3.82, 9.01, 29.85], [3.07, 10.65, 28.29], [3.83, 9.02, 26.71], [0.41, 9.05, 48.53], [1.17, 7.42, 46.96], [0.41, 9.05, 45.39], [1.12, 7.41, 42.33], [0.36, 9.04, 40.76], [1.12, 7.41, 39.19], [0.36, 9.04, 36.05], [1.12, 7.41, 34.48], [0.36, 9.04, 32.91], [1.05, 7.4, 29.83], [0.29, 9.05, 28.29], [1.04, 7.44, 26.72]], "relaxed_positions_A": [[2.78, 4.17, 7.47], [0.26, 4.27, 7.53], [3.08, 7.17, 7.6], [1.43, 2.59, 7.84], [1.54, 5.93, 7.97], [1.3, 0.49, 7.81], [-0.24, 2.27, 8.97], [4.1, 4.09, 9.1], [4.94, 0.22, 9.25], [2.44, 2.71, 9.49], [0.06, 5.82, 9.56], [2.69, 5.72, 9.68], [3.74, 0.65, 11.02], [1.09, 0.74, 11.11], [4.1, 3.64, 11.2], [1.44, 6.25, 11.34], [2.37, 2.4, 11.54], [1.44, 4.22, 11.78], [-0.31, 5.97, 12.51], [4.96, 0.51, 12.82], [-0.3, 3.96, 13.01], [2.35, 6.59, 13.12], [0.93, 2.19, 13.22], [3.59, 2.24, 13.28], [3.73, 4.42, 14.67], [1.07, 4.47, 14.72], [4.96, 0.07, 14.83], [2.3, 2.69, 14.94], [2.35, 6.15, 15.13], [2.3, 0.69, 15.44], [0.53, 2.43, 16.15], [-0.36, 4.26, 16.46], [0.53, 0.43, 16.65], [3.18, 3.06, 16.75], [0.93, 5.93, 16.86], [3.59, 5.98, 16.92], [4.56, 0.88, 18.31], [1.9, 0.94, 18.36], [-0.36, 3.81, 18.47], [2.3, 6.44, 18.58], [3.19, 2.61, 18.77], [2.3, 4.44, 19.08], [0.55, 6.18, 19.81], [0.46, 0.72, 20.06], [0.55, 4.15, 20.25], [3.21, 6.76, 20.4], [1.74, 2.38, 20.48], [4.41, 2.47, 20.55], [4.63, 4.66, 21.91], [1.95, 4.57, 22.01], [0.32, 0.47, 22.11], [3.22, 2.88, 22.32], [3.25, 6.31, 22.47], [3.0, 0.84, 22.6], [1.58, 2.64, 23.79], [0.51, 4.45, 23.62], [1.33, 0.56, 23.77], [4.3, 3.17, 23.95], [1.81, 6.1, 24.04], [4.59, 6.2, 24.1], [1.95, 11.45, 7.47], [-0.57, 11.55, 7.53], [2.25, 14.45, 7.6], [0.6, 9.86, 7.84], [0.71, 13.21, 7.97], [0.47, 7.77, 7.81], [-1.07, 9.55, 8.97], [3.27, 11.36, 9.1], [4.11, 7.5, 9.25], [1.6, 9.99, 9.49], [-0.77, 13.1, 9.56], [1.86, 13.0, 9.68], [2.91, 7.93, 11.02], [0.26, 8.02, 11.11], [3.27, 10.92, 11.2], [0.61, 13.53, 11.34], [1.54, 9.68, 11.54], [0.61, 11.5, 11.78], [-1.14, 13.25, 12.51], [4.13, 7.79, 12.82], [-1.14, 11.24, 13.01], [1.52, 13.87, 13.12], [0.1, 9.46, 13.22], [2.76, 9.52, 13.28], [2.9, 11.7, 14.67], [0.24, 11.75, 14.72], [4.13, 7.35, 14.83], [1.47, 9.97, 14.94], [1.52, 13.43, 15.13], [1.47, 7.97, 15.44], [-0.31, 9.71, 16.15], [-1.19, 11.53, 16.46], [-0.3, 7.71, 16.65], [2.35, 10.33, 16.75], [0.1, 13.21, 16.86], [2.76, 13.26, 16.92], [3.73, 8.16, 18.31], [1.07, 8.22, 18.36], [-1.19, 11.09, 18.47], [1.47, 13.72, 18.58], [2.35, 9.89, 18.77], [1.47, 11.72, 19.08], [-0.28, 13.47, 19.83], [-0.37, 8.0, 20.06], [-0.29, 11.43, 20.26], [2.38, 14.03, 20.38], [0.92, 9.66, 20.49], [3.58, 9.74, 20.57], [3.75, 11.95, 21.9], [1.06, 11.86, 22.02], [-0.4, 7.67, 22.1], [2.34, 10.18, 22.31], [2.32, 13.61, 22.47], [2.28, 8.15, 22.66], [0.61, 9.89, 23.72], [-0.43, 11.75, 23.62], [0.61, 7.8, 23.77], [3.3, 10.58, 24.0], [0.82, 13.41, 24.02], [3.62, 13.53, 24.08], [0.62, 12.33, 48.59], [1.38, 10.7, 47.03], [0.62, 12.33, 45.46], [1.33, 10.68, 42.39], [0.57, 12.32, 40.82], [1.33, 10.68, 39.26], [0.57, 12.32, 36.12], [1.33, 10.69, 34.55], [0.57, 12.32, 32.98], [1.3, 10.65, 29.89], [0.55, 12.29, 28.33], [1.31, 10.67, 26.75], [2.5, 1.0, 48.59], [1.6, 13.93, 47.03], [2.51, 1.01, 45.46], [1.56, 13.92, 42.39], [2.46, 0.99, 40.82], [1.55, 13.92, 39.26], [2.46, 0.99, 36.12], [1.55, 13.92, 34.55], [2.46, 0.99, 32.98], [1.53, 13.9, 29.88], [2.43, 0.97, 28.3], [1.54, 13.88, 26.76], [3.39, 13.94, 48.59], [-1.17, 12.32, 47.03], [3.39, 13.95, 45.46], [-1.21, 12.3, 42.39], [3.34, 13.93, 40.82], [-1.22, 12.3, 39.26], [3.34, 13.93, 36.12], [-1.22, 12.3, 34.55], [3.34, 13.93, 32.98], [-1.25, 12.26, 29.88], [3.32, 13.89, 28.31], [-1.23, 12.25, 26.76], [2.72, 4.24, 48.59], [3.49, 2.61, 47.03], [2.73, 4.24, 45.46], [3.44, 2.6, 42.39], [2.68, 4.23, 40.82], [3.44, 2.6, 39.26], [2.68, 4.23, 36.12], [3.44, 2.6, 34.55], [2.68, 4.23, 32.98], [3.4, 2.58, 29.85], [2.63, 4.2, 28.27], [3.38, 2.55, 26.7], [-0.05, 2.62, 48.59], [0.72, 0.99, 47.03], [-0.04, 2.63, 45.46], [0.67, 0.98, 42.39], [-0.09, 2.61, 40.82], [0.67, 0.98, 39.26], [-0.09, 2.61, 36.12], [0.67, 0.98, 34.55], [-0.09, 2.61, 32.98], [0.63, 0.96, 29.85], [-0.14, 2.58, 28.26], [0.64, 0.92, 26.72], [2.95, 7.47, 48.59], [3.71, 5.84, 47.03], [2.95, 7.48, 45.46], [3.66, 5.83, 42.39], [2.9, 7.46, 40.82], [3.66, 5.83, 39.26], [2.9, 7.46, 36.12], [3.66, 5.83, 34.55], [2.9, 7.46, 32.98], [3.61, 5.79, 29.85], [2.86, 7.43, 28.28], [3.59, 5.79, 26.71], [0.18, 5.86, 48.59], [0.94, 4.23, 47.03], [0.18, 5.86, 45.46], [0.89, 4.21, 42.39], [0.13, 5.85, 40.82], [0.89, 4.21, 39.26], [0.13, 5.85, 36.12], [0.89, 4.21, 34.55], [0.13, 5.85, 32.98], [0.84, 4.18, 29.82], [0.07, 5.82, 28.27], [0.83, 4.19, 26.69], [3.17, 10.71, 48.59], [3.93, 9.08, 47.03], [3.17, 10.71, 45.46], [3.88, 9.07, 42.39], [3.12, 10.7, 40.82], [3.88, 9.07, 39.26], [3.12, 10.7, 36.12], [3.88, 9.07, 34.55], [3.12, 10.7, 32.98], [3.84, 9.02, 29.87], [3.09, 10.66, 28.31], [3.84, 9.04, 26.73], [0.4, 9.09, 48.59], [1.16, 7.46, 47.03], [0.4, 9.1, 45.46], [1.11, 7.45, 42.39], [0.35, 9.08, 40.82], [1.11, 7.45, 39.26], [0.35, 9.08, 36.12], [1.11, 7.45, 34.55], [0.35, 9.08, 32.98], [1.06, 7.4, 29.84], [0.31, 9.07, 28.31], [1.05, 7.45, 26.73]], "largest_force_eV_per_A": 0.07}, "run_times": ["structure search with the learned potential PET-MAD and D3 (228 atoms): 386 s on 16 vCPUs (AMD EPYC).", "r²SCAN+rVV10 potentials and edges of a bulk crystal in our DFT code, 2 runs (6 to 12 atoms): 6 to 7 s each on 16 vCPUs (AMD EPYC).", "HSE06 band edges of a bulk crystal in our DFT code, 2 runs (6 to 12 atoms): 7 to 10 s each on 16 vCPUs (AMD EPYC).", "r²SCAN+rVV10 relaxation of a slab in our DFT code, 3 runs (108 to 228 atoms): 212 to 1,667 s each on 16 vCPUs (Intel Xeon).", "r²SCAN+rVV10 single point of a slab in our DFT code, 3 runs (108 to 228 atoms): 66 to 451 s each on 16 vCPUs (Intel Xeon)."]}